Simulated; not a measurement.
{"series": "Adsorption of the compounds MCl4 on fluorinated α-Al₂O₃(0001), with 5.1 terminal F and 5.1 bridging F per nm²", "what_changes": "the central atom M", "about": "These values are gathered from the members' own records, and the series may have further members that aren't given here. A pair of members is compared in the methods that have both. The methods disagree on it if two put it in opposite orders, each by more than any stated margin, and it's otherwise too close to tell if one is within that margin. Signs are counted likewise. A percentage is null where the mean size is within the margin. Agreement between methods doesn't show that they're right.", "quantities": [{"quantity": "adsorption energy, in eV", "methods_and_checks": ["Plane-wave PAW DFT, with one adsorbate in a periodic slab's cell. A learned potential proposed the poses, r²SCAN+rVV10 relaxed the best, and the other functionals took its lowest structure, which they relaxed again on metals and left as it was elsewhere, so another form may be lower in them. Each value is for the lowest structure found in which the adsorbate stays whole, counted from the clean slab and the free adsorbate, and is negative for binding. A member that reacted in every start, or in effect in its lowest structure, is missing. Reactions weren't searched for and no barrier was calculated, so a member with no remark on a lower product may be only metastable too. Members can also differ in their cell, as each one's coverage shows, and unlike surfaces in their slab's thickness and in how fully they're ended."], "members": [{"member": "SiCl4", "note": "0.7 per nm²; no bond to the surface; its class is unchecked against measurements", "r²SCAN+rVV10": -0.4, "rev-vdW-DF2": -0.24, "RPBE-D3": -0.22, "HSE06-D3": -0.42, "ωB97M-V": -0.41}, {"member": "TiCl4", "note": "0.7 per nm²; Ti bonded to the surface's F at 2.03 Å; its class is unchecked against measurements", "r²SCAN+rVV10": -0.87, "rev-vdW-DF2": -0.66, "RPBE-D3": -0.54, "HSE06-D3": -0.92, "ωB97M-V": -0.84}, {"member": "ZrCl4", "note": "0.7 per nm²; Zr bonded to the surface's F at 2.15 Å; its class is unchecked against measurements", "r²SCAN+rVV10": -1.16, "rev-vdW-DF2": -0.93, "RPBE-D3": -0.79, "HSE06-D3": -1.21, "ωB97M-V": -1.16}, {"member": "HfCl4", "note": "0.7 per nm²; Hf bonded to the surface's F at 2.12 Å; its class is unchecked against measurements", "r²SCAN+rVV10": -1.11, "rev-vdW-DF2": -0.87, "RPBE-D3": -0.73, "HSE06-D3": -1.17, "ωB97M-V": -1.11}], "agreement": {"margin": 0.05, "all methods": {"on_each_member's_sign": {"agree": 4, "disagree": 0}, "on_each_pair's_order": {"agree": 5, "disagree": 0, "too_close_to_tell": 1}}, "rev-vdW-DF2 against r²SCAN+rVV10": {"on_each_member's_sign": {"agree": 4, "disagree": 0}, "on_each_pair's_order": {"agree": 5, "disagree": 0, "too_close_to_tell": 1}, "mean_difference": 0.21, "mean_absolute_difference_as_percent_of_the_mean_size": 23.7, "mean_absolute_difference_in_changes_between_members_as_percent_of_their_mean_size": 10.3}, "RPBE-D3 against r²SCAN+rVV10": {"on_each_member's_sign": {"agree": 4, "disagree": 0}, "on_each_pair's_order": {"agree": 5, "disagree": 0, "too_close_to_tell": 1}, "mean_difference": 0.315, "mean_absolute_difference_as_percent_of_the_mean_size": 35.6, "mean_absolute_difference_in_changes_between_members_as_percent_of_their_mean_size": 25.4}, "HSE06-D3 against r²SCAN+rVV10": {"on_each_member's_sign": {"agree": 4, "disagree": 0}, "on_each_pair's_order": {"agree": 5, "disagree": 0, "too_close_to_tell": 1}, "mean_difference": -0.045, "mean_absolute_difference_as_percent_of_the_mean_size": 5.1, "mean_absolute_difference_in_changes_between_members_as_percent_of_their_mean_size": 4.8}, "ωB97M-V against r²SCAN+rVV10": {"on_each_member's_sign": {"agree": 4, "disagree": 0}, "on_each_pair's_order": {"agree": 5, "disagree": 0, "too_close_to_tell": 1}, "mean_difference": 0.005, "mean_absolute_difference_as_percent_of_the_mean_size": 1.1, "mean_absolute_difference_in_changes_between_members_as_percent_of_their_mean_size": 4.8}}}]}